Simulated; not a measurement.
{"material": "F-43m CdSe(110) on I-42d CdSnAs₂(110)", "family": "junctions of semiconductors and insulators", "design": {"substrate": "CdSnAs2", "film": "CdSe F-43m", "fit": 1}, "method": "One abrupt interface between two stoichiometric slabs in vacuum, at 0 K, with the film strained to the substrate. Indices are on the axes of each space group's standard setting. Each crystal was relaxed beforehand in r²SCAN+rVV10 in VASP. The learned potential PET-MAD ranked its faces and endings, and with D3 chose the arrangement, and but for magnetic metals and some other magnets set the film's thinning and inner displacements and each slab's far face, which DFT holds as they are. r²SCAN+rVV10 in our DFT code (PAW, 480 eV, dipole correction) relaxed up to 6 Å on each side of the interface, and the same atoms of each slab alone, for up to three pairs of endings. The values are those of the pair with the highest work of separation less the cost of its two cuts, which is the potential's less what the bare slabs gain in DFT. Band edges are those of the unstrained bulk crystals in HSE06, plus any spin–orbit shift from r²SCAN in VASP, lined up by the atoms' potentials in each slab's middle, and followed to the interface along any field there.", "check_against_measurements": {"summary": "The valence offsets were compared with published measurements on 103 pairs, whatever face was measured, and the conduction offsets on 40, many of them derived from measured gaps. They were 0.91 and 0.93 eV off (root mean square). Half of the valence offsets were within 0.38 eV, but 19 missed by over 1 eV, and the worst by 3.9 eV. Sorted afterwards, those with a face that is said to be made neutral by a partly filled plane, or with a warning of a field, did no better than predicting no change, and those with a gap of over 6 eV were about 1.2 eV off. The work and the dipole are unchecked. About a fifth of the library was added after this comparison: most of its magnets, ordered alloys and semimetals, every crystal of over 24 atoms, and those with Pr, Nd or a noble gas.", "properties": {"valence offset": {"bar": "missed, with a mean error in a change of 0.92 eV, against a bar of 0.35 and 1.76 for predicting no change", "least_change_taken_as_resolved": "0.95 eV"}, "conduction offset": {"bar": "missed, with a mean error in a change of 0.70 eV, against a bar of 0.35 and 1.42 for predicting no change", "least_change_taken_as_resolved": "0.95 eV"}}}, "known_limit": "Our DFT code often warns that a k-mesh, which is shifted off Γ, lacks the crystal's symmetry. For 107 bulk crystals with that warning, the HSE06 gaps were within 0.1 eV of VASP's. Its effect on the slabs is untested.", "warnings": ["Nothing tests how far the two crystals would react in time, or whether this interface could be grown. Other faces, endings or oxygen contents can give very different values."], "caution": "Some of these results are doubtful; see the notes after them.", "substrate": {"formula": "CdSnAs2", "space_group": "I-42d", "lattice_lengths_A": [6.121, 6.121, 11.989], "face": "(110)", "cells_in_the_ending": 1, "outer_planes_before_relaxing": "CdSnAs₂, CdSnAs₂ at 2.2 Å", "on_the_relaxed_bare_face": "each element's outermost atom lies at a depth of 0.0 Å for As, 0.9 Å for Cd and 0.9 Å for Sn", "hse06_gap_eV": 0.19, "r2scan_rvv10_gap_without_spin_orbit_coupling_eV": 0.05, "spin_orbit_coupling_included": true, "bare_ionisation_energy_eV": 5.1, "bare_electron_affinity_eV": 4.91}, "film": {"formula": "CdSe", "space_group": "F-43m", "lattice_lengths_A": [6.111, 6.111, 6.111], "face": "(110)", "cells_in_the_ending": 1, "outer_planes_before_relaxing": "CdSe, CdSe at 2.2 Å", "on_the_relaxed_bare_face": "each element's outermost atom lies at a depth of 0.0 Å for Se and 0.7 Å for Cd", "note": "The lattice lengths are the unstrained crystal's, and the bare levels the strained film's.", "hse06_gap_eV": 1.39, "r2scan_rvv10_gap_without_spin_orbit_coupling_eV": 1.01, "spin_orbit_coupling_included": true, "bare_ionisation_energy_eV": 6.15, "bare_electron_affinity_eV": 4.76}, "fit": "2 cells of CdSe(110) on 1 of CdSnAs₂(110), with [1-1-2] along [1-11], in 51.9 Å² and 88 atoms; the film is strained by +0.2% and −1.9% in the plane and +1.1% along its normal", "values": {"valence_offset_eV": -0.85, "conduction_offset_eV": 0.35, "work_of_separation_J_per_m2": 1.08, "shortest_distance_across_A": 2.58, "interface_dipole_eV": 0.2, "alignment": "straddling (type I), with the lower conduction edge in CdSnAs₂ and the higher valence edge in CdSnAs₂"}, "standard_errors": {}, "definitions": {"valence_offset_eV": "The film's valence edge less the substrate's.", "conduction_offset_eV": "The film's conduction edge less the substrate's.", "work_of_separation_J_per_m2": "The energy to part the interface into two relaxed slabs, with the film still strained.", "shortest_distance_across_A": "The shortest distance between an atom of the substrate and one of the film.", "interface_dipole_eV": "How far joining raises the film's levels against the substrate's, from where a common vacuum level puts them."}, "search": ["the learned potential PET-MAD, with D3's dispersion, relaxed 32 placings, and has a work of separation of 1.09 J/m² for this one", "CdSnAs₂ ends, before relaxing and in one cell of its face, in CdSnAs₂, CdSnAs₂ at 2.2 Å", "CdSe ends, before relaxing and in one cell of its face, in CdSe, CdSe at 2.2 Å"], "other_endings": [], "bonding": "shortest distance across 2.58 Å (Cd–As, the film's atom first); contacts within 1.17 times their covalent radii and 0.7 Å of both atoms' shortest: Cd–As 3.9 per nm² at 2.58–2.63 Å, Se–Sn 1.9 per nm² at 2.65 Å, Se–Cd 1.9 per nm² at 2.66 Å", "structure": {"cell_A": [[7.394, 0.0, 0.0], [-2.326, 7.018, 0.0], [0.0, 0.0, 60.48]], "symbols": "As Cd Sn As As Cd Sn As As Cd Sn As As Cd Sn As As Cd Sn As As Cd Sn As As Cd Sn As As Cd Sn As As Cd Sn As As Cd Sn As As Cd Sn As Cd Se Cd Se Cd Se Cd Se Cd Se Cd Se Cd Se Cd Se Cd Se Cd Se Cd Se Cd Se Cd Se Cd Se Cd Se Cd Se Cd Se Cd Se Cd Se Cd Se Cd Se Cd Se", "substrate_atoms": 44, "positions_from_the_learned_potential_A": [[2.46, 6.3, 7.15], [2.22, 3.85, 8.01], [6.97, 0.18, 8.01], [-0.15, 2.71, 7.42], [-1.07, 6.18, 9.7], [1.46, 6.98, 9.54], [6.2, 3.55, 9.67], [3.75, 2.62, 9.74], [0.03, 2.66, 11.84], [7.38, 0.01, 11.89], [2.51, 3.5, 11.87], [2.56, 6.13, 11.84], [3.74, 2.62, 14.0], [-1.16, 3.51, 14.02], [1.37, 7.02, 14.02], [-1.1, 6.16, 14.04], [2.6, 6.16, 16.16], [2.53, 3.51, 16.18], [-2.33, 7.02, 16.18], [0.04, 2.62, 16.2], [-1.12, 6.13, 18.33], [1.37, 7.02, 18.35], [-1.16, 3.51, 18.35], [3.76, 2.65, 18.37], [0.06, 2.65, 20.49], [-2.33, 7.02, 20.51], [2.53, 3.51, 20.51], [2.57, 6.13, 20.53], [3.74, 2.62, 22.66], [-1.16, 3.51, 22.68], [1.37, 7.02, 22.68], [-1.1, 6.16, 22.69], [2.6, 6.14, 24.81], [2.54, 3.5, 24.84], [7.39, 0.0, 24.84], [0.04, 2.62, 24.85], [-1.09, 6.13, 26.96], [1.41, 6.98, 26.99], [6.21, 3.51, 26.99], [3.74, 2.61, 27.02], [0.04, 2.63, 29.14], [5.01, 6.98, 29.08], [2.47, 3.65, 29.07], [2.54, 6.2, 29.18], [3.15, 0.37, 52.6], [-1.43, 6.34, 53.33], [7.23, 0.09, 51.07], [-0.13, 2.73, 50.9], [3.51, 0.11, 48.72], [-1.32, 6.26, 48.81], [7.24, 0.08, 46.59], [-0.12, 2.72, 46.59], [3.54, 0.08, 44.41], [-1.28, 6.23, 44.41], [7.24, 0.08, 42.23], [-0.12, 2.72, 42.23], [3.54, 0.08, 40.04], [-1.28, 6.23, 40.04], [7.24, 0.08, 37.86], [-0.12, 2.72, 37.86], [3.53, 0.1, 35.71], [-1.28, 6.23, 35.69], [7.24, 0.09, 33.53], [-0.13, 2.73, 33.48], [1.26, 6.98, 31.28], [-1.26, 6.24, 31.37], [5.68, 3.88, 52.6], [3.43, 2.83, 53.33], [2.37, 3.6, 51.07], [2.41, 6.24, 50.9], [6.04, 3.62, 48.72], [3.54, 2.75, 48.81], [2.38, 3.59, 46.59], [2.42, 6.23, 46.59], [6.07, 3.59, 44.41], [3.58, 2.72, 44.41], [2.38, 3.59, 42.23], [2.42, 6.23, 42.23], [6.07, 3.59, 40.04], [3.58, 2.72, 40.04], [2.38, 3.59, 37.86], [2.42, 6.23, 37.86], [6.08, 3.59, 35.68], [3.57, 2.74, 35.66], [2.36, 3.62, 33.48], [2.42, 6.25, 33.54], [6.17, 3.62, 31.23], [3.61, 2.7, 31.27]], "relaxed_positions_A": [[2.46, 6.3, 7.15], [2.22, 3.85, 8.01], [6.97, 0.18, 8.01], [-0.15, 2.71, 7.42], [-1.07, 6.18, 9.7], [1.46, 6.98, 9.54], [6.2, 3.55, 9.67], [3.75, 2.62, 9.74], [0.03, 2.66, 11.84], [7.38, 0.01, 11.89], [2.51, 3.5, 11.87], [2.56, 6.13, 11.84], [3.74, 2.62, 14.0], [-1.16, 3.51, 14.02], [1.37, 7.02, 14.02], [-1.1, 6.16, 14.04], [2.6, 6.16, 16.16], [2.53, 3.51, 16.18], [-2.33, 7.02, 16.18], [0.04, 2.62, 16.2], [-1.12, 6.13, 18.33], [1.37, 7.02, 18.35], [-1.16, 3.51, 18.35], [3.76, 2.65, 18.37], [0.06, 2.65, 20.49], [-2.33, 7.02, 20.51], [2.53, 3.51, 20.51], [2.57, 6.13, 20.53], [3.74, 2.62, 22.66], [-1.16, 3.51, 22.68], [1.37, 7.02, 22.68], [-1.1, 6.16, 22.69], [2.6, 6.14, 24.79], [2.54, 3.49, 24.85], [7.39, -0.0, 24.83], [0.03, 2.62, 24.87], [-1.09, 6.13, 26.95], [1.41, 6.98, 26.98], [6.21, 3.51, 27.0], [3.75, 2.62, 27.04], [0.05, 2.63, 29.14], [5.01, 6.97, 29.07], [2.47, 3.65, 29.08], [2.53, 6.2, 29.19], [3.14, 0.37, 52.59], [-1.43, 6.34, 53.33], [7.22, 0.09, 51.07], [-0.13, 2.73, 50.9], [3.5, 0.12, 48.72], [-1.32, 6.27, 48.81], [7.23, 0.09, 46.59], [-0.12, 2.73, 46.59], [3.54, 0.09, 44.41], [-1.28, 6.24, 44.41], [7.23, 0.09, 42.23], [-0.12, 2.73, 42.22], [3.54, 0.09, 40.04], [-1.28, 6.24, 40.04], [7.23, 0.09, 37.86], [-0.12, 2.73, 37.86], [3.52, 0.1, 35.7], [-1.28, 6.23, 35.7], [7.23, 0.09, 33.53], [-0.13, 2.73, 33.48], [1.25, 6.98, 31.29], [-1.27, 6.25, 31.38], [5.68, 3.88, 52.59], [3.43, 2.83, 53.33], [2.36, 3.6, 51.07], [2.4, 6.24, 50.9], [6.04, 3.63, 48.72], [3.54, 2.76, 48.81], [2.37, 3.6, 46.59], [2.41, 6.24, 46.59], [6.07, 3.6, 44.41], [3.58, 2.73, 44.41], [2.37, 3.6, 42.23], [2.41, 6.24, 42.22], [6.07, 3.6, 40.04], [3.58, 2.73, 40.04], [2.37, 3.6, 37.86], [2.41, 6.24, 37.86], [6.07, 3.59, 35.67], [3.57, 2.74, 35.66], [2.36, 3.62, 33.48], [2.42, 6.25, 33.54], [6.17, 3.63, 31.22], [3.61, 2.7, 31.27]], "largest_force_eV_per_A": 0.013}, "notes_on_the_results": {"warnings": ["r²SCAN inverts CdSnAs₂'s bands, at least with spin–orbit coupling, so its shifts are those of its p and s levels at Γ, which were told apart once beforehand. Its edges are less sure for that."]}, "run_times": ["structure search with the learned potential PET-MAD and D3 (88 atoms): 172 s on 16 vCPUs (AMD EPYC).", "r²SCAN+rVV10 potentials and edges of a bulk crystal in our DFT code, 2 runs (2 to 8 atoms): 6 to 7 s each on 16 vCPUs (AMD EPYC, Intel Xeon).", "HSE06 band edges of a bulk crystal in our DFT code, 2 runs (2 to 8 atoms): 11 to 13 s each on 16 vCPUs (AMD EPYC, Intel Xeon).", "r²SCAN+rVV10 relaxation of a slab in our DFT code, 3 runs (44 to 88 atoms): 35 to 98 s each on 16 vCPUs (AMD EPYC).", "r²SCAN+rVV10 single point of a slab in our DFT code, 3 runs (44 to 88 atoms): 50 to 197 s each on 16 vCPUs (AMD EPYC)."]}